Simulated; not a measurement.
{"formula": "Zr6IrAl2", "space_group": "P-62m", "property": "plasma frequency and Fermi velocity", "method": {"name": "r²SCAN", "program": "The DFT code and BoltzTraP2 26.3.1", "known_error": "In our tests on 28 metals, its plasma frequencies missed the measured ones by 13% in the median and were mostly too high, most of all in the magnets Fe and FeSn, at 1.7 and 2.6 times the measured."}, "notes": ["BoltzTraP2 interpolated the bands from 100 irreducible k-points. The sums over the Fermi surface are at 300 K, without spin–orbit coupling. The plasma frequency is Drude's, unscreened. All electrons are taken to have one mean free path λ, which isn't calculated. Correlations that make electrons heavier are left out."], "structure": {"cell": {"a": 8.002, "c": 3.387}, "sites": [["Zr", "3f", 0.4009, 0, 0], ["Zr", "3g", 0.7401, 0, 0.5], ["Ir", "1a", 0, 0, 0], ["Al", "2d", "1/3", "2/3", 0.5]], "relaxed_in": "r²SCAN", "starting_structure": "a guess, made by putting other elements into another crystal's structure, and relaxing or resizing it with learned potentials"}, "values": {"plasma_frequency_eV": 3.82, "rms_fermi_velocity_1e5_m_per_s": 3.2, "resistivity_times_mean_free_path_1e-16_ohm_m2": 11.8, "lowest_plasma_frequency_eV": 2.54, "highest_plasma_frequency_eV": 5.55, "resistivity_times_mean_free_path_along_best_axis_1e-16_ohm_m2": 6.56, "resistivity_times_mean_free_path_along_worst_axis_1e-16_ohm_m2": 19.8}, "ground_state": {"method": "r²SCAN", "program": "dft", "energy_above_hull_meV_per_atom": 20, "magnetic_order": "none"}, "notes_on_the_results": {"notes": ["The plasma frequency is 2.54 eV in the ab plane and 5.55 along c, with a root mean square of 3.82. On their own k-mesh, these sums have 1.13 states per eV and atom at the Fermi level.", "The resistivity times λ is 19.8 × 10⁻¹⁶ Ω m² in the ab plane and 6.56 along c, with a harmonic mean of 11.8."]}, "run_times": {"this_property": ["r²SCAN single point with band energies, 2 runs (9 atoms, 300 k-points): 17 s (bands at 56 k-points) and 31 s (bands at 100 k-points) on 4 vCPUs (AMD EPYC).", "r²SCAN single point with band energies (9 atoms, 300 k-points, bands at 320 k-points): 16 s on 16 vCPUs (AMD EPYC).", "BoltzTraP2, band interpolation and Boltzmann transport, 2 runs (9 atoms, 9 bands): 3 s (100 irreducible k-points) and 4 s (56 irreducible k-points) on 4 vCPUs (AMD EPYC).", "Together these used 7.9 vCPU-minutes."]}}